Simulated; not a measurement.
{"formula": "HfV2Mo", "space_group": "Immm", "property": "magnetic ground state among collinear orders", "method": {"name": "r²SCAN", "program": "dft", "known_error": "On metals of V to Ni other than oxides and halides in our tests, it told rightly whether a magnet has a net moment or is an antiferromagnet in 82 of 96, made strong magnets' net moments 14% too large on average, and gave moments to 13 of 22 that have no magnetic order. Its competing phases and elements may have used any of our builds. Put on one zero, their energies agreed within 0.13 meV per atom in nine of ten, but about one magnetic run in fifty ended in another state."}, "notes": ["The moments are spins alone, and a site's is that within a sphere whose radius is about 0.4 of its atom's shortest bond.", "The values with spin–orbit coupling rest on a further run, with no atom moved and the spins started along c. All the others leave it out.", "Plain r²SCAN's moments in the antiferromagnetic metals that we tested were about right where the measured ones are large, but 1 to 2 μB too high where those are about 2 μB or less. Plain r²SCAN also gives moments, small or large, to many metals that have no magnetic order."], "caution": "Some of these results are doubtful; see the notes after them.", "values": {"magnetic_order": "antiferromagnetic", "kind_of_order_is_decided_in_this_method": true, "net_moment_μB_per_formula_unit": 0.0, "site_moments_μB": {"Hf": [0.08, -0.08], "V": [1.28, -1.28], "Mo": [0.41, -0.41]}, "with_spin_orbit": {"sizes_of_spin_moments_μB": {"V": 1.29, "Mo": 0.41}}, "without_it_on_the_same_k_points": {"sizes_of_spin_moments_μB": {"V": 1.3, "Mo": 0.42}}, "list_of_orders": [{"order": "the ground state's order (spins opposed in all of the V–V pairs at 2.81 Å, none at 4.08 Å and none at 4.77 Å)", "energy_meV_per_magnetic_atom": -17.9}, {"order": "spins opposed in half of the V–V pairs at 2.81 Å, none at 4.08 Å and none at 4.77 Å (0.9 μB on V)", "energy_meV_per_magnetic_atom": -12.8}, {"order": "spins opposed in half of the V–V pairs at 2.81 Å, all at 4.08 Å and all at 4.77 Å (1.0 μB on V)", "energy_meV_per_magnetic_atom": -12.0}, {"order": "spins opposed in half of the V–V pairs at 2.81 Å, all at 4.08 Å and none at 4.77 Å (1.0 μB on V)", "energy_meV_per_magnetic_atom": -11.2}, {"order": "parallel spins (0.8 μB on V)", "energy_meV_per_magnetic_atom": 0}]}, "structure": {"cell": {"a": 3.2, "b": 4.633, "c": 8.861}, "sites": [["Hf", "2a", 0, 0, 0], ["V", "4j", 0.5, 0, 0.2716], ["Mo", "2c", 0.5, 0.5, 0]], "relaxed_in": "r²SCAN", "starting_structure": "a guess, made by putting other elements into a structure that a learned potential had relaxed, and scaling its cell"}, "ground_state": {"method": "r²SCAN", "program": "dft", "energy_above_hull_meV_per_atom": 148}, "notes_on_the_results": {"notes": ["By their coarse meshes of k-points, the list's energies can be several meV off.", "Spins are opposed in all of the V–V pairs at 2.84 Å and in none at 3.20 Å. The spins form alternating (010) layers, 2.3 Å apart.", "This is the lowest state found from 12 collinear starts. The list's distances and energies, per V, are from rougher runs with fewer k-points, on the structure relaxed from parallel spins. With the two compared states relaxed and with the full k-points, this state lies 25 meV per V below parallel spins. The list leaves out further states, from −6.2 up."]}}